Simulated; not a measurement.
{"series": "The ideal strength of rock-salt TiN in shear on (1 1 0) along [1 -1 0], by pressure", "what_changes": "the hydrostatic pressure", "about": "These values are gathered from the members' own records, and the series may have further members that aren't given here. A pair of members is compared in the methods that have both. The methods disagree on it if two put it in opposite orders, each by more than any stated margin, and it's otherwise too close to tell if one is within that margin. Signs are counted likewise. A percentage is null where the mean size is within the margin. Agreement between methods doesn't show that they're right.", "quantities": [{"quantity": "the peak stress, in GPa", "methods_and_checks": [{"for": ["-2 GPa", "4 GPa", "8 GPa"], "about": "The ideal strength is the first peak of the true stress against the engineering strain, along a path that keeps the cell's periodicity and the symmetry that the load leaves. It is an upper bound for a crystal with no defects, and real ones usually fail far below it. Each functional followed its own path in VASP 6.6.1 (a patched build). Values of this sort haven't been checked against measurements."}, {"for": ["0 GPa"], "about": "The ideal strength is the first peak of the true stress against the engineering strain, along a path that keeps the cell's periodicity and the symmetry that the load leaves. It is an upper bound for a crystal with no defects, and real ones usually fail far below it. Each functional followed its own path in VASP 6.6.1 (a patched build). On the cases calculated so far, the main method missed its check against published measurements, most of them taken from abstracts or at second hand: a crystal's lowest limit in shear differed from the stress at an indenter's first pop-in by 38% (1.9 GPa) at the median of 22 crystals, and was the higher in 12, and the order was right in 83% of the pairs whose measurements differ by over 30%."}], "members": [{"member": "-2 GPa", "note": "In r²SCAN the path becomes unstable at about 12.1% strain and 24.2 GPa, which is 83% of its highest stress, by a soft phonon at q = (0.5, 0.5, 0). Beyond that the crystal would leave this path. It may fail there, or turn into a less symmetric form that carries more, which wasn't followed.", "r2SCAN": 29.2, "PBEsol": 30.6, "RPBE": 24.1}, {"member": "0 GPa", "note": "In r²SCAN the path becomes unstable at about 12.4% strain and 25.6 GPa, which is 84% of its highest stress, by a soft phonon at q = (0.5, 0.5, 0). Beyond that the crystal would leave this path. It may fail there, or turn into a less symmetric form that carries more, which wasn't followed.", "r2SCAN": 30.6, "PBEsol": 32.1, "RPBE": 25.4}, {"member": "4 GPa", "note": "In r²SCAN the path becomes unstable at about 12.9% strain and 28.3 GPa, which is 85% of its highest stress, by a soft phonon at q = (0.5, 0.5, 0). Beyond that the crystal would leave this path. It may fail there, or turn into a less symmetric form that carries more, which wasn't followed.", "r2SCAN": 33.4, "PBEsol": 34.9, "RPBE": 28.2}, {"member": "8 GPa", "note": "In r²SCAN the path becomes unstable at about 13.4% strain and 30.9 GPa, which is 86% of its highest stress, by a soft phonon at q = (0.5, 0.5, 0). Beyond that the crystal would leave this path. It may fail there, or turn into a less symmetric form that carries more, which wasn't followed.", "r2SCAN": 36.1, "PBEsol": 37.7, "RPBE": 30.9}], "agreement": {"margin": 0.2, "all methods": {"on_each_member's_sign": {"agree": 4, "disagree": 0}, "on_each_pair's_order": {"agree": 6, "disagree": 0}}, "PBEsol against r2SCAN": {"on_each_member's_sign": {"agree": 4, "disagree": 0}, "on_each_pair's_order": {"agree": 6, "disagree": 0}, "mean_difference": 1.5, "mean_absolute_difference_as_percent_of_the_mean_size": 4.6, "mean_absolute_difference_in_changes_between_members_as_percent_of_their_mean_size": 2.6}, "RPBE against r2SCAN": {"on_each_member's_sign": {"agree": 4, "disagree": 0}, "on_each_pair's_order": {"agree": 6, "disagree": 0}, "mean_difference": -5.18, "mean_absolute_difference_as_percent_of_the_mean_size": 16.0, "mean_absolute_difference_in_changes_between_members_as_percent_of_their_mean_size": 1.3}}}, {"quantity": "the strain at the peak, in per cent", "methods_and_checks": [{"for": ["-2 GPa", "4 GPa", "8 GPa"], "about": "The ideal strength is the first peak of the true stress against the engineering strain, along a path that keeps the cell's periodicity and the symmetry that the load leaves. It is an upper bound for a crystal with no defects, and real ones usually fail far below it. Each functional followed its own path in VASP 6.6.1 (a patched build). Values of this sort haven't been checked against measurements."}, {"for": ["0 GPa"], "about": "The ideal strength is the first peak of the true stress against the engineering strain, along a path that keeps the cell's periodicity and the symmetry that the load leaves. It is an upper bound for a crystal with no defects, and real ones usually fail far below it. Each functional followed its own path in VASP 6.6.1 (a patched build). On the cases calculated so far, the main method missed its check against published measurements, most of them taken from abstracts or at second hand: a crystal's lowest limit in shear differed from the stress at an indenter's first pop-in by 38% (1.9 GPa) at the median of 22 crystals, and was the higher in 12, and the order was right in 83% of the pairs whose measurements differ by over 30%."}], "members": [{"member": "-2 GPa", "note": "In r²SCAN the path becomes unstable at about 12.1% strain and 24.2 GPa, which is 83% of its highest stress, by a soft phonon at q = (0.5, 0.5, 0). Beyond that the crystal would leave this path. It may fail there, or turn into a less symmetric form that carries more, which wasn't followed.", "r2SCAN": 21.0, "PBEsol": 21.0, "RPBE": 19.0}, {"member": "0 GPa", "note": "In r²SCAN the path becomes unstable at about 12.4% strain and 25.6 GPa, which is 84% of its highest stress, by a soft phonon at q = (0.5, 0.5, 0). Beyond that the crystal would leave this path. It may fail there, or turn into a less symmetric form that carries more, which wasn't followed.", "r2SCAN": 21.0, "PBEsol": 21.0, "RPBE": 21.0}, {"member": "4 GPa", "note": "In r²SCAN the path becomes unstable at about 12.9% strain and 28.3 GPa, which is 85% of its highest stress, by a soft phonon at q = (0.5, 0.5, 0). Beyond that the crystal would leave this path. It may fail there, or turn into a less symmetric form that carries more, which wasn't followed.", "r2SCAN": 21.0, "PBEsol": 21.0, "RPBE": 21.0}, {"member": "8 GPa", "note": "In r²SCAN the path becomes unstable at about 13.4% strain and 30.9 GPa, which is 86% of its highest stress, by a soft phonon at q = (0.5, 0.5, 0). Beyond that the crystal would leave this path. It may fail there, or turn into a less symmetric form that carries more, which wasn't followed.", "r2SCAN": 21.0, "PBEsol": 21.0, "RPBE": 21.0}], "agreement": {"margin": 2.0, "all methods": {"on_each_member's_sign": {"agree": 4, "disagree": 0}, "on_each_pair's_order": {"agree": 0, "disagree": 0, "too_close_to_tell": 6}}, "PBEsol against r2SCAN": {"on_each_member's_sign": {"agree": 4, "disagree": 0}, "on_each_pair's_order": {"agree": 0, "disagree": 0, "too_close_to_tell": 6}, "mean_difference": 0.0, "mean_absolute_difference_as_percent_of_the_mean_size": 0.0, "mean_absolute_difference_in_changes_between_members_as_percent_of_their_mean_size": null}, "RPBE against r2SCAN": {"on_each_member's_sign": {"agree": 4, "disagree": 0}, "on_each_pair's_order": {"agree": 0, "disagree": 0, "too_close_to_tell": 6}, "mean_difference": -0.5, "mean_absolute_difference_as_percent_of_the_mean_size": 2.4, "mean_absolute_difference_in_changes_between_members_as_percent_of_their_mean_size": null}}}]}